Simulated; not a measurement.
{"property": "nucleation of a metal on a surface: a small cluster, flat against heaped", "metal": "Nb", "atoms": 5, "substrate": "β-Si₃N₄(10-10) with 4.5 NH₂ and 4.5 NH per nm²", "series": ["Nb clusters on β-Si₃N₄(10-10) with 4.5 NH₂ and 4.5 NH per nm², by the number of atoms", "Clusters of 5 atoms on β-Si₃N₄(10-10) with 4.5 NH₂ and 4.5 NH per nm², by the metal", "Clusters of 5 Nb atoms, by the substrate"], "slab": "The slab was cut from the bulk crystal, with six planes of Si. Its lowest layers are held at the bulk's places, and their cut bonds are capped with H. Its top was annealed with the learned potential PET-MAD-S 1.6, and r²SCAN+rVV10 then chose among several forms. Its cell has 120 atoms.", "method": "Plane-wave PAW DFT, with a dipole correction, a 2×2 k-mesh and 0.03 eV of Gaussian smearing, from which the energies are extrapolated to none. r²SCAN+rVV10 (cutoff 510 eV) chose the structures. PBEsol (510 eV) and rev-vdW-DF2 (510 eV) relaxed those again wherever they give a value, with no wider search. All are on r²SCAN+rVV10's lattice. In the DFT code each final energy had a search for lower electronic states with collinear spins, which doesn't try every magnetic order. There is no spin–orbit, zero-point or thermal term, and no vibrations were calculated. The free atom is in each method's lowest state, which needn't be the real atom's.", "search": "The learned potentials PET-MAD-S v1.6.0 and PET-OMat-S v1.0.0 (with D3) and a third one relaxed 510 random, grown and altered starts, and any that split or came within 4.3 Å of its periodic image was dropped. r²SCAN+rVV10 at 450 eV on a 1×1 k-mesh shifted off Γ began to relax 22 of their low structures, and went on with 9, of which 4 had the full settings. A potential also chose some of the relaxations' steps, but every structure here ends on DFT's own forces (at most 0.06 eV/Å, or 0.08 in the other relaxed methods).", "definitions": "A cluster is heaped if an atom sits on top of others, or stands over 1.2 Å above one and clearly further from the slab, so an upright one counts. Any other is called flat, and can be tilted, puckered or even three-dimensional. Either may be a saddle. One under which a bond of the slab has parted counts apart, as reacted. Reactions, alloying and defects weren't searched for. But for their difference, the energies are of the lower of flat and heaped, and a positive binding is a gain.", "known_errors": "This method missed our own marks against measurements. In r²SCAN+rVV10, dimers' binding on metals had a median error of 47% (0.09 eV; always guessing the measured median gives 34%), too strong in 6 of 14, with the right sign in 10 of 11 changes over 0.1 eV. Lone atoms' binding, nearly all on metals, had a median error of 26% (0.53 eV; always guessing the measured median gives 15%), too strong in 21 of 26, with the right sign in 48 of 62 changes over 0.1 eV. Whether the flat cluster of six is the lower gave the observed wetting in 50 of 59 pairs, and wrongly said 'wets' in 9 and 'does not wet' in 0, while guessing that metals alone are wetted gets 50. No nitride, silica or passivated face was among these. A search of twice the effort from another seed, on 25 random pairs of this sort, ended over 0.1 eV lower for 8 of 129 structures and as much higher for 1 (by at most 1.2 eV, or 11% of that one's binding against free atoms). It found 6 forms that the first hadn't, and missed 3. With a denser mesh (and a metal one layer thicker) or a wider sheet, the binding per atom of 12 clusters of four against free atoms moved by at most 0.09 eV (2%). Heaped less flat moved by at most 0.11 eV (10% of its mean size), but for one case whose new search missed the lowest heap, by 2.0 eV.", "doubts": ["Some of these results are doubtful; see the notes after them."], "note": "Its flat form's atoms differ in height by 1.4 Å, so that form isn't a level layer.", "energies_eV": {"heaped less flat, for the whole cluster (positive if flat is lower)": {"r²SCAN+rVV10": -1.49, "rev-vdW-DF2": -1.48}, "binding per atom, against lone adatoms": {"r²SCAN+rVV10": 2.41, "rev-vdW-DF2": 3.01}, "binding of the last atom, against a lone adatom": {"r²SCAN+rVV10": 3.76, "rev-vdW-DF2": 4.27}, "energy per atom over the bulk metal": {"r²SCAN+rVV10": 2.61, "rev-vdW-DF2": 2.51}, "binding per atom, against free atoms": {"r²SCAN+rVV10": 4.15, "rev-vdW-DF2": 4.83}, "binding against two clusters, of 3 and 2 atoms": {"r²SCAN+rVV10": 4.06, "rev-vdW-DF2": 4.03}}, "agreement_on_the_sign": {"heaped less flat, for the whole cluster (positive if flat is lower)": "all 2 methods agree", "binding per atom, against lone adatoms": "all 2 methods agree"}, "changes_of_form": ["In PBEsol the flat cluster reacted with the surface.", "In PBEsol the heaped cluster reacted with the surface."], "reacted_over_the_lowest_intact_in_r²SCAN+rVV10_eV": -2.0, "structures_in_r²SCAN+rVV10": {"surface_cell_ang": [[11.56, 0.0], [-1.57, 11.45]], "flat": {"shape": "three-dimensional", "raised_atoms": 0, "distances_between_neighbours_ang": [2.2, 2.26, 2.49, 2.53, 2.56, 2.71, 2.81, 3.5], "each_atom's_nearest_in_the_slab_ang": ["H 2.25, N 2.50", "H 1.96, N 2.30", "N 2.38, H 2.72", "N 2.36", "N 2.37"], "heights_over_the_clean_slab's_highest_atom_but_H_ang": [0.2, -0.03, 1.35, 1.31, 1.27], "largest_move_of_a_slab_atom_but_H_ang": 0.29, "bader_charge_e": 0.54, "atoms'_Hirshfeld_moments_muB": [-0.2, -0.1, 0.4, 0.6, 0.4], "moment_of_the_cell_muB": 1.0, "highest_filled_and_lowest_empty_level_on_the_mesh_from_the_vacuum_eV": [-3.33, -2.85], "binding_within_the_cluster_lifted_off_and_frozen_eV": 15.36, "binding_of_that_frozen_cluster_to_the_slab_eV": 3.9, "distance_to_its_periodic_image_ang": 7.6, "atoms_from_its_middle_ang": ["Nb 1.06 -1.41 -0.62", "Nb -1.08 0.22 -0.85", "Nb 1.28 0.86 0.53", "Nb -0.84 -1.92 0.49", "Nb -0.42 2.25 0.45"], "nearest_slab_atoms_ang": ["H -0.05 -0.50 -2.35", "N -0.67 0.10 -3.11", "N -2.03 -3.56 -0.73", "N 0.63 3.98 -0.77", "N 2.93 2.02 -0.74", "N 1.50 -1.84 -3.04", "H 2.20 -2.51 -2.67", "H 3.74 1.42 -0.50", "H 1.52 4.05 -0.29", "H 0.09 4.79 -0.46", "H -3.00 -3.42 -0.43", "H -1.69 -4.47 -0.41", "H -3.00 1.97 -2.07", "H 3.13 2.92 -0.31", "H -3.72 -1.38 -0.21", "H -1.96 4.97 -0.40", "H 0.32 -4.95 -0.17", "H 4.33 -0.60 -0.43", "N -2.90 2.00 -3.09", "N -2.56 -1.95 -2.99", "Si 0.32 1.35 -3.73"]}, "heaped": {"shape": "three-dimensional", "raised_atoms": 2, "distances_between_neighbours_ang": [2.38, 2.52, 2.54, 2.55, 2.56, 2.56, 2.62, 2.78, 2.92], "each_atom's_nearest_in_the_slab_ang": ["N 2.38, H 2.52, H 2.71", "H 2.07, N 2.37, N 2.66", "H 3.47", "H 3.62", "H 2.33, N 2.40"], "heights_over_the_clean_slab's_highest_atom_but_H_ang": [0.48, -0.2, 2.27, 2.23, 0.64], "largest_move_of_a_slab_atom_but_H_ang": 0.31, "bader_charge_e": 0.52, "atoms'_Hirshfeld_moments_muB": [0.2, 0.1, 0.2, 0.4, 0.0], "moment_of_the_cell_muB": 1.0, "highest_filled_and_lowest_empty_level_on_the_mesh_from_the_vacuum_eV": [-3.34, -2.62], "binding_within_the_cluster_lifted_off_and_frozen_eV": 16.71, "binding_of_that_frozen_cluster_to_the_slab_eV": 4.04, "distance_to_its_periodic_image_ang": 9.1, "atoms_from_its_middle_ang": ["Nb 0.56 1.42 -0.60", "Nb 1.12 -1.05 -1.28", "Nb 0.66 -0.70 1.19", "Nb -1.04 1.16 1.14", "Nb -1.29 -0.83 -0.45"], "nearest_slab_atoms_ang": ["H -0.31 -0.08 -2.43", "N 0.20 -0.43 -3.38", "N 1.67 3.48 -1.06", "N -3.20 -2.16 -1.04", "N 2.35 -2.31 -3.28", "H 3.18 0.74 -0.71", "H 2.57 3.31 -0.62", "H -2.91 -3.08 -0.69", "H -0.69 -3.66 -0.53", "H 1.16 4.26 -0.64", "H 2.91 -2.89 -2.65", "H -1.96 1.30 -2.36", "N 0.65 2.36 -3.42", "H -4.09 -1.86 -0.64", "N 2.86 0.46 -3.51", "N 3.75 1.51 -1.08", "Si 1.22 0.80 -3.97", "Si 1.74 3.58 -2.80", "N -1.65 -2.52 -3.29", "Si -3.26 -2.15 -2.79"]}, "reacted": {"shape": "three-dimensional", "distances_between_neighbours_ang": [2.26, 2.49, 2.54, 2.6, 2.61, 2.62, 2.7, 2.84, 2.92], "each_atom's_nearest_in_the_slab_ang": ["N 2.27, N 2.42", "H 2.06", "H 1.94, N 2.39, N 2.41", "H 3.29", "H 2.10, N 2.26, N 2.49"], "heights_over_the_clean_slab's_highest_atom_but_H_ang": [0.83, 2.19, -0.33, 3.16, 0.92], "slab_bonds_parted": {"H–N": 1}, "largest_move_of_a_slab_atom_but_H_ang": 0.35, "bader_charge_e": 1.46, "atoms'_Hirshfeld_moments_muB": [0.3, -0.2, 0.5, 0.5, -0.3], "moment_of_the_cell_muB": 1.0, "highest_filled_and_lowest_empty_level_on_the_mesh_from_the_vacuum_eV": [-3.23, -2.55], "distance_to_its_periodic_image_ang": 9.1, "atoms_from_its_middle_ang": ["Nb -1.51 0.10 -0.52", "Nb 0.77 1.11 0.83", "Nb 0.83 0.77 -1.68", "Nb -0.50 -0.49 1.80", "Nb 0.41 -1.49 -0.43"], "nearest_slab_atoms_ang": ["H 1.96 -0.08 -0.35", "N -1.59 -2.00 -1.36", "N 1.85 -0.21 -3.61", "N -0.34 1.68 -3.59", "N -3.78 -0.18 -1.33", "H -0.92 2.05 -2.82", "N 0.60 -3.81 -1.31", "H 2.40 -0.81 -2.98", "H -3.90 -1.13 -1.00", "H -0.27 -4.10 -0.89", "H -2.20 -2.66 -0.88", "H 2.57 3.06 -0.88", "H -4.56 0.36 -0.97", "N 2.31 2.57 -3.74", "H 1.33 -4.45 -0.98", "N -2.20 -0.42 -3.64", "Si -1.60 -1.96 -3.05", "Si 2.90 1.02 -4.26", "Si 0.69 2.93 -4.25", "N 0.00 -2.34 -3.65"]}}, "lone_adatom": {"binding_against_the_free_atom_eV": {"r²SCAN+rVV10": 1.74, "PBEsol": 1.88, "rev-vdW-DF2": 1.82}, "in_r²SCAN+rVV10": {"each_atom's_nearest_in_the_slab_ang": ["N 2.31, N 2.34"], "heights_over_the_clean_slab's_highest_atom_but_H_ang": [0.62], "largest_move_of_a_slab_atom_but_H_ang": 0.21, "bader_charge_e": 0.13, "atoms'_Hirshfeld_moments_muB": [4.1], "moment_of_the_cell_muB": 5.0, "highest_filled_and_lowest_empty_level_on_the_mesh_from_the_vacuum_eV": [-2.43, -1.79]}}, "free_atom's_unpaired_electrons": {"r²SCAN+rVV10": 5.0, "PBEsol": 5.0, "rev-vdW-DF2": 5.0, "HSE06+D3(BJ)": 5.0}, "bulk_metal_cohesive_energy_eV": {"r²SCAN+rVV10": 6.76, "PBEsol": 7.7, "rev-vdW-DF2": 7.34}, "clean_slab_in_r²SCAN+rVV10": {"band_edges_from_the_vacuum_on_a_2x2_mesh_through_Gamma_eV": [-4.8, -0.71]}, "other_runs": "Those of the lone adatom, the clean slab and the other references are in this pair's record of two atoms, and each smaller cluster's in its own.", "notes_on_the_results": {"doubts": ["Under the flat cluster of 4, a slab atom over 4.5 Å away moved by 1.3 Å, so its energy may include a change of the surface itself.", "With 1, 2, 3, 4 and 5 Nb a reacted structure lies lower in r²SCAN+rVV10, so the intact ones that the energies use are only metastable.", "The program questioned the state or energy of the free atom in PBEsol (fractionally_occupied_shell) and the free atom in rev-vdW-DF2 (fractionally_occupied_shell)."]}, "run_times": ["relaxations with a learned potential, and not DFT, 5 runs (125 atoms): 2 to 52 s each on one shared H100.", "search for a cluster's structures on the learned potential PET-MAD-S v1.6.0 (125 atoms): 2,168 s on 8 vCPUs (AMD EPYC).", "search for a cluster's structures on the learned potential PET-OMat-S v1.0.0 (125 atoms): 857 s on 8 vCPUs (Intel Xeon).", "r²SCAN+rVV10 points of a first look at a cluster, in the DFT code, 9 runs (125 atoms): 15 to 24 s each on one H100.", "r²SCAN+rVV10 points of a first look at a cluster (first steps chosen on PET-OMat-S v1.0.0, corrected to them), in the DFT code, 6 runs (125 atoms): 23 to 29 s each on one H100.", "r²SCAN+rVV10 points of a first look at a cluster (first steps chosen on PET-MAD-S v1.6.0, corrected to them), in the DFT code, 7 runs (125 atoms): 24 to 41 s each on one H100.", "r²SCAN+rVV10 points that relax a cluster (first steps chosen on PET-MAD-S v1.6.0, corrected to them), in the DFT code (125 atoms): 75 s on one H100.", "r²SCAN+rVV10 points that relax a cluster, in the DFT code, 5 runs (125 atoms): 24 to 55 s each on one H100.", "r²SCAN+rVV10 points that relax a cluster (first steps chosen on PET-OMat-S v1.0.0, corrected to them), in the DFT code, 3 runs (125 atoms): 32 to 47 s each on one H100.", "r²SCAN+rVV10 points that relax a cluster, with the search for lower states, in the DFT code, 3 runs (125 atoms): 45 to 65 s each on one H100.", "r²SCAN+rVV10 points that relax a cluster, with the search for lower states (first steps chosen on PET-OMat-S v1.0.0, corrected to them), in the DFT code (125 atoms): 130 s on one H100.", "PBEsol points that relax a cluster, with the search for lower states, in the DFT code, 4 runs (125 atoms): 41 to 74 s each on one H100.", "rev-vdW-DF2 points that relax a cluster, with the search for lower states, in the DFT code, 2 runs (125 atoms): 42 to 44 s each on one H100.", "r²SCAN+rVV10 single points of a cluster lifted off its slab, with the search for lower states, in the DFT code, 2 runs (5 atoms): 13 to 14 s each on one H100."]}